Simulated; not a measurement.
{"material": "Fm-3m PbF₂(110) on Fm-3m PbSe(110)", "family": "junctions of semiconductors and insulators", "design": {"substrate": "PbSe", "film": "PbF2", "fit": 1}, "method": "One abrupt interface between two stoichiometric slabs in vacuum, at 0 K, with the film strained to the substrate. Indices are on the axes of each space group's standard setting. Each crystal was relaxed beforehand in r²SCAN+rVV10 in VASP. The learned potential PET-MAD ranked its faces and endings, and with D3 chose the arrangement, and but for magnetic metals and some other magnets set the film's thinning and inner displacements and each slab's far face, which DFT holds as they are. r²SCAN+rVV10 in our DFT code (PAW, 480 eV, dipole correction) relaxed up to 6 Å on each side of the interface, and the same atoms of each slab alone, for up to three pairs of endings. The values are those of the pair with the highest work of separation less the cost of its two cuts, which is the potential's less what the bare slabs gain in DFT. Band edges are those of the unstrained bulk crystals in HSE06, plus any spin–orbit shift, lined up by the atoms' potentials in each slab's middle, and followed to the interface along any field there. The spin–orbit shifts of PbSe and PbF₂ are HSE06's own, on that build. They're how far the whole zone's edges move, against the mean potential, when the coupling is turned on.", "check_against_measurements": {"summary": "The valence offsets were compared with published measurements on 103 pairs, whatever face was measured, and the conduction offsets on 40, many of them derived from measured gaps. They were 0.91 and 0.93 eV off (root mean square). Half of the valence offsets were within 0.38 eV, but 19 missed by over 1 eV, and the worst by 3.9 eV. Sorted afterwards, those with a face that is said to be made neutral by a partly filled plane, or with a warning of a field, did no better than predicting no change, and those with a gap of over 6 eV were about 1.2 eV off. The work and the dipole are unchecked. About a fifth of the library was added after this comparison: most of its magnets, ordered alloys and semimetals, every crystal of over 24 atoms, and those with Pr, Nd or a noble gas.", "properties": {"valence offset": {"bar": "missed, with a mean error in a change of 0.92 eV, against a bar of 0.35 and 1.76 for predicting no change", "least_change_taken_as_resolved": "0.95 eV"}, "conduction offset": {"bar": "missed, with a mean error in a change of 0.70 eV, against a bar of 0.35 and 1.42 for predicting no change", "least_change_taken_as_resolved": "0.95 eV"}}}, "known_limit": "Our DFT code often warns that a k-mesh, which is shifted off Γ, lacks the crystal's symmetry. For 107 bulk crystals with that warning, the HSE06 gaps were within 0.1 eV of VASP's. Its effect on the slabs is untested.", "warnings": ["Nothing tests how far the two crystals would react in time, or whether this interface could be grown. Other faces, endings or oxygen contents can give very different values."], "caution": "Some of these results are doubtful; see the notes after them.", "substrate": {"formula": "PbSe", "space_group": "Fm-3m", "lattice_lengths_A": [6.145, 6.145, 6.145], "face": "(110)", "cells_in_the_ending": 1, "outer_planes_before_relaxing": "PbSe, PbSe at 2.2 Å", "on_the_relaxed_bare_face": "each element's outermost atom lies at a depth of 0.0 Å for Se and 0.1 Å for Pb", "hse06_gap_eV": 0.15, "r2scan_rvv10_gap_without_spin_orbit_coupling_eV": 0.57, "spin_orbit_coupling_included": true, "bare_ionisation_energy_eV": 4.69, "bare_electron_affinity_eV": 4.54}, "film": {"formula": "PbF2", "space_group": "Fm-3m", "lattice_lengths_A": [5.894, 5.894, 5.894], "face": "(110)", "cells_in_the_ending": 1, "outer_planes_before_relaxing": "PbF₂, PbF₂ at 2.1 Å", "on_the_relaxed_bare_face": "each element's outermost atom lies at a depth of 0.0 Å for Pb and 0.0 Å for F", "note": "The lattice lengths are the unstrained crystal's, and the bare levels the strained film's.", "hse06_gap_eV": 5.32, "r2scan_rvv10_gap_without_spin_orbit_coupling_eV": 4.88, "spin_orbit_coupling_included": true, "bare_ionisation_energy_eV": 7.12, "bare_electron_affinity_eV": 1.79}, "fit": "1 cell of PbF₂(110) on 1 of PbSe(110), with [1-10] along [1-10], in 26.7 Å² and 49 atoms; the film is strained by +4.3% and +4.3% in the plane and −4.4% along its normal", "values": {"valence_offset_eV": -2.93, "conduction_offset_eV": 2.24, "work_of_separation_J_per_m2": 0.6, "shortest_distance_across_A": 2.63, "interface_dipole_eV": -0.51, "alignment": "straddling (type I), with the lower conduction edge in PbSe and the higher valence edge in PbSe"}, "standard_errors": {}, "definitions": {"valence_offset_eV": "The film's valence edge less the substrate's.", "conduction_offset_eV": "The film's conduction edge less the substrate's.", "work_of_separation_J_per_m2": "The energy to part the interface into two relaxed slabs, with the film still strained.", "shortest_distance_across_A": "The shortest distance between an atom of the substrate and one of the film.", "interface_dipole_eV": "How far joining raises the film's levels against the substrate's, from where a common vacuum level puts them."}, "search": ["the learned potential PET-MAD, with D3's dispersion, relaxed 32 placings, and has a work of separation of 0.58 J/m² for this one", "PbSe ends, before relaxing and in one cell of its face, in PbSe, PbSe at 2.2 Å", "PbF₂ ends, before relaxing and in one cell of its face, in PbF₂, PbF₂ at 2.1 Å"], "other_endings": [], "bonding": "shortest distance across 2.63 Å (F–Pb, the film's atom first); contacts within 1.17 times their covalent radii and 0.7 Å of both atoms' shortest: none", "structure": {"cell_A": [[4.345, 0.0, 0.0], [0.0, 6.145, 0.0], [0.0, 0.0, 53.76]], "symbols": "Pb Se Pb Se Pb Se Pb Se Pb Se Pb Se Pb Se Pb Se Pb Se Pb Se Pb Se Pb F F Pb F F Pb F F Pb F F Pb F F Pb F F Pb F F Pb F F Pb F F", "substrate_atoms": 22, "positions_from_the_learned_potential_A": [[0.0, 0.2, 7.0], [4.34, 2.99, 6.96], [2.17, 3.08, 8.91], [2.17, 6.14, 8.93], [0.0, 0.03, 11.31], [0.0, 3.04, 11.31], [2.17, 3.07, 13.4], [2.17, 0.0, 13.4], [0.0, 0.0, 15.57], [0.0, 3.07, 15.57], [2.17, 3.07, 17.74], [2.17, 0.0, 17.74], [0.0, 0.0, 19.91], [0.0, 3.07, 19.91], [2.17, 3.07, 22.09], [2.17, 0.0, 22.09], [0.0, 0.0, 24.26], [0.0, 3.06, 24.19], [2.17, 3.06, 26.47], [2.17, 6.13, 26.5], [0.01, 0.1, 28.61], [0.0, 2.99, 28.5], [1.96, 2.72, 46.8], [0.06, 1.3, 46.75], [0.04, 4.1, 46.73], [4.31, 5.79, 45.02], [2.15, 4.21, 44.98], [2.15, 1.23, 44.98], [2.17, 2.72, 42.86], [4.34, 1.24, 42.88], [4.34, 4.19, 42.88], [4.34, 5.79, 40.9], [2.17, 4.3, 40.9], [2.17, 1.14, 40.9], [2.17, 2.72, 38.91], [4.34, 1.23, 38.91], [4.34, 4.21, 38.91], [4.34, 5.79, 36.92], [2.17, 4.3, 36.92], [2.17, 1.14, 36.91], [2.16, 2.67, 34.91], [0.0, 1.18, 34.86], [0.0, 4.29, 34.83], [0.0, 5.63, 32.94], [2.18, 4.57, 33.11], [2.17, 1.36, 32.85], [2.17, 2.73, 30.97], [2.16, 0.48, 30.09], [0.01, 3.36, 31.91]], "relaxed_positions_A": [[0.0, 0.2, 7.0], [4.34, 2.99, 6.96], [2.17, 3.08, 8.91], [2.17, 6.14, 8.93], [0.0, 0.03, 11.31], [0.0, 3.04, 11.31], [2.17, 3.07, 13.4], [2.17, 0.0, 13.4], [0.0, 0.0, 15.57], [0.0, 3.07, 15.57], [2.17, 3.07, 17.74], [2.17, 0.0, 17.74], [0.0, 0.0, 19.91], [0.0, 3.07, 19.91], [2.17, 3.07, 22.09], [2.17, 0.0, 22.09], [0.01, 0.0, 24.23], [0.0, 3.06, 24.22], [2.18, 3.06, 26.46], [2.17, 6.12, 26.51], [0.01, 0.08, 28.61], [0.0, 3.0, 28.54], [1.97, 2.76, 46.64], [0.06, 1.35, 46.59], [0.05, 4.15, 46.57], [4.32, 5.84, 44.86], [2.16, 4.26, 44.82], [2.15, 1.28, 44.81], [2.18, 2.77, 42.7], [4.35, 1.29, 42.72], [4.34, 4.24, 42.72], [4.35, 5.84, 40.74], [2.17, 4.35, 40.74], [2.17, 1.19, 40.74], [2.18, 2.77, 38.75], [4.35, 1.28, 38.75], [4.35, 4.26, 38.74], [4.35, 5.84, 36.76], [2.17, 4.35, 36.76], [2.17, 1.19, 36.75], [2.17, 2.72, 34.72], [0.0, 1.19, 34.72], [0.01, 4.33, 34.72], [-0.0, 5.65, 32.8], [2.17, 4.62, 33.02], [2.17, 1.34, 32.75], [2.17, 2.75, 30.89], [2.16, 0.52, 30.07], [0.01, 3.32, 31.95]], "largest_force_eV_per_A": 0.075}, "notes_on_the_results": {"warnings": ["Spin–orbit coupling may close or invert PbSe's gap, so its edges may be out by a few tenths of an eV.", "The joined cell has rearranged, moving an atom of F in PbF₂ by 2.4 Å, and another search could end elsewhere.", "The comparison with measurements had no search of the whole zone, and took every spin–orbit shift from r²SCAN, so it doesn't test how the edges of PbSe and PbF₂ are found here."]}, "run_times": ["structure search with the learned potential PET-MAD and D3 (49 atoms): 142 s on 16 vCPUs (AMD EPYC).", "r²SCAN+rVV10 potentials and edges of a bulk crystal in our DFT code, 2 runs (2 to 3 atoms): 4 to 5 s each on 16 vCPUs (AMD EPYC).", "HSE06 band edges of a bulk crystal in our DFT code, 2 runs (2 to 3 atoms): 6 s each on 16 vCPUs (AMD EPYC).", "r²SCAN+rVV10 relaxation of a slab in our DFT code, 3 runs (22 to 49 atoms): 41 to 276 s each on 16 vCPUs (AMD EPYC, Intel Xeon).", "r²SCAN+rVV10 single point of a slab in our DFT code, 3 runs (22 to 49 atoms): 35 to 52 s each on 16 vCPUs (AMD EPYC, Intel Xeon).", "HSE06 band edges of PbSe, at listed points and over the zone, in our DFT code (2 atoms): 9 s on 16 vCPUs (Intel Xeon).", "HSE06 band edges of PbSe over the zone, without and with spin–orbit coupling, each started from r²SCAN, in our DFT code (2 atoms): 41 s on 16 vCPUs (Intel Xeon).", "HSE06 band edges of PbF₂, at listed points and over the zone, in our DFT code (3 atoms): 8 s on 16 vCPUs (AMD EPYC).", "HSE06 band edges of PbF₂ over the zone, without and with spin–orbit coupling, each started from r²SCAN, in our DFT code (3 atoms): 28 s on 16 vCPUs (Intel Xeon)."]}